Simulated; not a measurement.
{"material": "Fm-3m Mg₂Sn(111) on Pm-3m CsPbCl₃(100)", "family": "junctions of semiconductors and insulators", "design": {"substrate": "CsPbCl3", "film": "Mg2Sn", "fit": 1}, "method": "One abrupt interface between two stoichiometric slabs in vacuum, at 0 K, with the film strained to the substrate. Indices are on the axes of each space group's standard setting. Each crystal was relaxed beforehand in r²SCAN+rVV10 in VASP. The learned potential PET-MAD ranked its faces and endings, and with D3 chose the arrangement, and but for magnetic metals and some other magnets set the film's thinning and inner displacements and each slab's far face, which DFT holds as they are. r²SCAN+rVV10 in our DFT code (PAW, 480 eV, dipole correction) relaxed up to 6 Å on each side of the interface, and the same atoms of each slab alone, for up to three pairs of endings. The values are those of the pair with the highest work of separation less the cost of its two cuts, which is the potential's less what the bare slabs gain in DFT. Band edges are those of the unstrained bulk crystals in HSE06, plus any spin–orbit shift, lined up by the atoms' potentials in each slab's middle, and followed to the interface along any field there. The spin–orbit shifts of CsPbCl₃ and Mg₂Sn are HSE06's own, on that build. They're how far the whole zone's edges move, against the mean potential, when the coupling is turned on.", "check_against_measurements": {"summary": "The valence offsets were compared with published measurements on 103 pairs, whatever face was measured, and the conduction offsets on 40, many of them derived from measured gaps. They were 0.91 and 0.93 eV off (root mean square). Half of the valence offsets were within 0.38 eV, but 19 missed by over 1 eV, and the worst by 3.9 eV. Sorted afterwards, those with a face that is said to be made neutral by a partly filled plane, or with a warning of a field, did no better than predicting no change, and those with a gap of over 6 eV were about 1.2 eV off. The work and the dipole are unchecked. About a fifth of the library was added after this comparison: most of its magnets, ordered alloys and semimetals, every crystal of over 24 atoms, and those with Pr, Nd or a noble gas.", "properties": {"valence offset": {"bar": "missed, with a mean error in a change of 0.92 eV, against a bar of 0.35 and 1.76 for predicting no change", "least_change_taken_as_resolved": "0.95 eV"}, "conduction offset": {"bar": "missed, with a mean error in a change of 0.70 eV, against a bar of 0.35 and 1.42 for predicting no change", "least_change_taken_as_resolved": "0.95 eV"}}}, "known_limit": "Our DFT code often warns that a k-mesh, which is shifted off Γ, lacks the crystal's symmetry. For 107 bulk crystals with that warning, the HSE06 gaps were within 0.1 eV of VASP's. Its effect on the slabs is untested.", "warnings": ["Nothing tests how far the two crystals would react in time, or whether this interface could be grown. Other faces, endings or oxygen contents can give very different values."], "caution": "Some of these results are doubtful; see the notes after them.", "substrate": {"formula": "CsPbCl3", "space_group": "Pm-3m", "lattice_lengths_A": [5.625, 5.625, 5.625], "face": "(100)", "cells_in_the_ending": 1, "outer_planes_before_relaxing": "PbCl₂, CsCl at 2.8 Å", "on_the_relaxed_bare_face": "each element's outermost atom lies at a depth of 0.0 Å for Pb, 0.4 Å for Cl and 2.7 Å for Cs", "hse06_gap_eV": 1.34, "r2scan_rvv10_gap_without_spin_orbit_coupling_eV": 2.31, "spin_orbit_coupling_included": true, "bare_ionisation_energy_eV": 4.89, "bare_electron_affinity_eV": 3.55}, "film": {"formula": "Mg2Sn", "space_group": "Fm-3m", "lattice_lengths_A": [6.737, 6.737, 6.737], "face": "(111)", "cells_in_the_ending": 1, "outer_planes_before_relaxing": "Mg, Sn at 1.0 Å, Mg at 1.9 Å", "on_the_relaxed_bare_face": "each element's outermost atom lies at a depth of 0.0 Å for Mg and 0.7 Å for Sn", "note": "The lattice lengths are the unstrained crystal's, and the bare levels the strained film's.", "hse06_gap_eV": 0.03, "r2scan_rvv10_gap_without_spin_orbit_coupling_eV": 0.2, "spin_orbit_coupling_included": true, "bare_ionisation_energy_eV": 3.03, "bare_electron_affinity_eV": 3.0}, "fit": "5 cells of Mg₂Sn(111) on 3 of CsPbCl₃(100), with [1-21] along [011], in 94.9 Å² and 150 atoms; the film is strained by +0.2% and −3.6% in the plane and +1.0% along its normal", "values": {"valence_offset_eV": 1.35, "conduction_offset_eV": 0.04, "work_of_separation_J_per_m2": 0.75, "shortest_distance_across_A": 2.39, "interface_dipole_eV": -0.52, "alignment": "a broken gap (type III), with the lower conduction edge in CsPbCl₃ and the higher valence edge in Mg₂Sn"}, "standard_errors": {}, "definitions": {"valence_offset_eV": "The film's valence edge less the substrate's.", "conduction_offset_eV": "The film's conduction edge less the substrate's.", "work_of_separation_J_per_m2": "The energy to part the interface into two relaxed slabs, with the film still strained.", "shortest_distance_across_A": "The shortest distance between an atom of the substrate and one of the film.", "interface_dipole_eV": "How far joining raises the film's levels against the substrate's, from where a common vacuum level puts them."}, "search": ["the learned potential PET-MAD, with D3's dispersion, relaxed 32 placings of 2 pairs of endings, and has a work of separation of 0.77 J/m² for this one", "CsPbCl₃ ends, before relaxing and in one cell of its face, in PbCl₂, CsCl at 2.8 Å", "Mg₂Sn ends, before relaxing and in one cell of its face, in Mg, Sn at 1.0 Å, Mg at 1.9 Å"], "other_endings": null, "bonding": "shortest distance across 2.39 Å (Mg–Cl, the film's atom first); contacts within 1.17 times their covalent radii and 0.7 Å of both atoms' shortest: Mg–Cl 6.3 per nm² at 2.39–2.44 Å, Mg–Pb 3.2 per nm² at 3.08–3.13 Å, Sn–Pb 3.2 per nm² at 3.18–3.29 Å", "structure": {"cell_A": [[5.625, 5.625, 0.0], [-11.25, 5.625, 0.0], [0.0, 0.0, 57.6]], "symbols": "Cs Cl Pb Cl Cl Cs Cl Pb Cl Cl Cs Cl Pb Cl Cl Cs Cl Pb Cl Cl Cs Cl Pb Cl Cl Cs Cl Pb Cl Cl Cs Cl Pb Cl Cl Cs Cl Pb Cl Cl Cs Cl Pb Cl Cl Cs Cl Pb Cl Cl Cs Cl Pb Cl Cl Cs Cl Pb Cl Cl Mg Sn Mg Mg Sn Mg Mg Sn Mg Mg Sn Mg Mg Sn Mg Mg Sn Mg Mg Sn Mg Mg Sn Mg Mg Sn Mg Mg Sn Mg Mg Sn Mg Mg Sn Mg Mg Sn Mg Mg Sn Mg Mg Sn Mg Mg Sn Mg Mg Sn Mg Mg Sn Mg Mg Sn Mg Mg Sn Mg Mg Sn Mg Mg Sn Mg Mg Sn Mg Mg Sn Mg Mg Sn Mg Mg Sn Mg Mg Sn Mg Mg Sn Mg Mg Sn Mg Mg Sn Mg", "substrate_atoms": 60, "positions_from_the_learned_potential_A": [[-5.63, 5.62, 7.57], [-2.85, 8.43, 7.02], [-2.82, 8.44, 9.79], [-5.63, 8.42, 9.93], [-2.83, 5.63, 9.93], [-5.63, 5.63, 12.72], [-2.81, 8.44, 12.72], [-2.81, 8.44, 15.53], [-5.63, 8.44, 15.53], [-2.81, 5.63, 15.53], [-5.63, 5.63, 18.34], [-2.81, 8.44, 18.34], [-2.81, 8.44, 21.16], [-5.63, 8.44, 21.16], [-2.81, 5.63, 21.16], [-5.44, 5.49, 23.67], [-2.92, 8.62, 24.0], [-2.95, 8.64, 26.81], [-5.53, 7.32, 26.81], [-2.21, 5.89, 26.57], [5.62, 5.62, 7.57], [2.78, 2.8, 7.02], [2.8, 2.81, 9.79], [-0.01, 2.8, 9.93], [-8.46, 5.63, 9.93], [0.0, 0.0, 12.72], [2.81, 2.81, 12.72], [2.81, 2.81, 15.53], [0.0, 2.81, 15.53], [-8.44, 5.63, 15.53], [0.0, 0.0, 18.34], [2.81, 2.81, 18.34], [2.81, 2.81, 21.16], [0.0, 2.81, 21.16], [-8.44, 5.63, 21.16], [-0.17, 0.18, 23.66], [-8.18, 8.24, 24.01], [-8.29, 8.32, 26.8], [0.22, 3.45, 26.55], [-9.62, 5.74, 26.81], [-0.01, 5.62, 7.57], [-2.85, 2.8, 7.02], [-2.82, 2.81, 9.79], [-0.01, 8.42, 9.93], [2.79, 5.63, 9.93], [0.0, 5.63, 12.72], [-2.81, 2.81, 12.72], [-2.81, 2.81, 15.53], [-5.63, 2.81, 15.53], [2.81, 5.63, 15.53], [0.0, 5.63, 18.34], [-2.81, 2.81, 18.34], [-2.81, 2.81, 21.16], [-5.63, 2.81, 21.16], [2.81, 5.63, 21.16], [0.02, 5.76, 23.75], [-2.94, 2.7, 23.96], [-3.13, 2.49, 28.26], [-5.86, 3.51, 26.79], [3.5, 5.4, 26.78], [-2.99, 9.4, 50.58], [-9.38, 6.38, 49.87], [-6.75, 5.62, 48.77], [-9.36, 6.4, 46.9], [-6.76, 5.63, 45.88], [-3.02, 9.37, 44.88], [-6.74, 5.64, 42.95], [-3.01, 9.38, 41.95], [-9.39, 6.37, 40.95], [-2.99, 9.39, 39.02], [-9.38, 6.38, 38.02], [-6.77, 5.62, 37.02], [-9.37, 6.39, 35.09], [-6.76, 5.63, 34.09], [-3.03, 9.34, 33.05], [-6.77, 5.55, 31.14], [-3.09, 9.27, 30.12], [-9.54, 6.21, 29.2], [-0.74, 1.52, 50.58], [-1.5, 4.13, 49.87], [1.12, 3.37, 48.77], [-1.49, 4.15, 46.9], [1.12, 3.38, 45.88], [-0.77, 1.49, 44.88], [1.13, 3.39, 42.95], [-0.76, 1.51, 41.95], [-1.52, 4.12, 40.95], [-0.74, 1.52, 39.02], [-1.51, 4.13, 38.02], [1.11, 3.37, 37.02], [-1.49, 4.14, 35.09], [1.12, 3.38, 34.09], [-0.75, 1.49, 33.07], [1.11, 3.47, 31.11], [-0.76, 1.6, 30.17], [-0.96, 4.7, 28.2], [-7.49, 8.27, 50.58], [3.0, 5.26, 49.87], [-5.63, 10.12, 48.77], [3.01, 5.27, 46.9], [-5.63, 10.13, 45.88], [-7.52, 8.24, 44.88], [-5.62, 10.14, 42.95], [-7.51, 8.26, 41.95], [2.98, 5.24, 40.95], [-7.5, 8.27, 39.02], [3.0, 5.26, 38.02], [-5.64, 10.12, 37.02], [3.01, 5.27, 35.09], [-5.63, 10.13, 34.09], [-7.54, 8.23, 33.05], [-5.7, 10.1, 31.15], [-7.62, 8.16, 30.12], [3.17, 5.19, 29.19], [-4.11, 4.9, 50.58], [-4.88, 7.51, 49.87], [-2.25, 6.75, 48.77], [-4.86, 7.52, 46.9], [-2.26, 6.76, 45.88], [-4.14, 4.87, 44.88], [-2.24, 6.77, 42.95], [-4.13, 4.88, 41.95], [-4.89, 7.49, 40.95], [-4.12, 4.89, 39.02], [-4.88, 7.51, 38.02], [-2.27, 6.74, 37.02], [-4.87, 7.52, 35.09], [-2.26, 6.76, 34.09], [-4.14, 4.88, 33.07], [-2.16, 6.74, 31.11], [-4.02, 4.87, 30.17], [-5.05, 7.33, 29.2], [0.39, 6.02, 50.58], [-6.0, 3.01, 49.87], [-3.38, 2.25, 48.77], [-5.99, 3.02, 46.9], [-3.38, 2.26, 45.88], [0.36, 5.99, 44.88], [-3.37, 2.27, 42.95], [0.37, 6.01, 41.95], [-0.39, 8.62, 40.95], [0.38, 6.02, 39.02], [-6.01, 3.01, 38.02], [-3.39, 2.24, 37.02], [-5.99, 3.02, 35.09], [-3.38, 2.26, 34.09], [0.37, 6.0, 33.06], [-3.28, 2.35, 31.33], [0.5, 6.13, 30.07], [-6.06, 3.16, 29.19]], "relaxed_positions_A": [[-5.63, 5.62, 7.57], [-2.85, 8.43, 7.02], [-2.82, 8.44, 9.79], [-5.63, 8.42, 9.93], [-2.83, 5.63, 9.93], [-5.63, 5.63, 12.72], [-2.81, 8.44, 12.72], [-2.81, 8.44, 15.53], [-5.63, 8.44, 15.53], [-2.81, 5.63, 15.53], [-5.63, 5.63, 18.34], [-2.81, 8.44, 18.34], [-2.81, 8.44, 21.16], [-5.63, 8.44, 21.16], [-2.81, 5.63, 21.16], [-5.43, 5.48, 23.68], [-2.9, 8.64, 23.97], [-2.96, 8.63, 26.8], [-5.54, 7.26, 26.79], [-2.23, 5.87, 26.56], [5.62, 5.62, 7.57], [2.78, 2.8, 7.02], [2.8, 2.81, 9.79], [-0.01, 2.8, 9.93], [-8.46, 5.63, 9.93], [0.0, 0.0, 12.72], [2.81, 2.81, 12.72], [2.81, 2.81, 15.53], [0.0, 2.81, 15.53], [-8.44, 5.63, 15.53], [0.0, 0.0, 18.34], [2.81, 2.81, 18.34], [2.81, 2.81, 21.16], [0.0, 2.81, 21.16], [-8.44, 5.63, 21.16], [-0.17, 0.19, 23.67], [-8.16, 8.27, 23.97], [-8.29, 8.31, 26.79], [0.22, 3.44, 26.54], [-9.67, 5.73, 26.8], [-0.01, 5.62, 7.57], [-2.85, 2.8, 7.02], [-2.82, 2.81, 9.79], [-0.01, 8.42, 9.93], [2.79, 5.63, 9.93], [0.0, 5.63, 12.72], [-2.81, 2.81, 12.72], [-2.81, 2.81, 15.53], [-5.63, 2.81, 15.53], [2.81, 5.63, 15.53], [0.0, 5.63, 18.34], [-2.81, 2.81, 18.34], [-2.81, 2.81, 21.16], [-5.63, 2.81, 21.16], [2.81, 5.63, 21.16], [0.03, 5.76, 23.77], [-2.93, 2.7, 23.93], [-3.16, 2.47, 28.27], [-5.87, 3.52, 26.77], [3.51, 5.39, 26.77], [-2.98, 9.4, 50.58], [-9.37, 6.38, 49.87], [-6.75, 5.62, 48.77], [-9.36, 6.4, 46.9], [-6.75, 5.63, 45.88], [-3.01, 9.37, 44.88], [-6.74, 5.64, 42.95], [-3.0, 9.38, 41.95], [-9.39, 6.37, 40.95], [-2.99, 9.39, 39.02], [-9.38, 6.38, 38.02], [-6.76, 5.62, 37.03], [-9.37, 6.39, 35.09], [-6.75, 5.63, 34.1], [-3.03, 9.34, 33.08], [-6.78, 5.55, 31.15], [-3.1, 9.27, 30.11], [-9.56, 6.21, 29.19], [-0.73, 1.52, 50.58], [-1.5, 4.13, 49.87], [1.12, 3.37, 48.77], [-1.48, 4.15, 46.9], [1.12, 3.38, 45.88], [-0.76, 1.49, 44.88], [1.13, 3.39, 42.95], [-0.75, 1.51, 41.95], [-1.51, 4.12, 40.95], [-0.74, 1.52, 39.02], [-1.5, 4.13, 38.02], [1.11, 3.37, 37.03], [-1.49, 4.14, 35.09], [1.12, 3.38, 34.1], [-0.76, 1.5, 33.09], [1.12, 3.47, 31.12], [-0.76, 1.62, 30.17], [-0.97, 4.68, 28.2], [-7.48, 8.27, 50.58], [3.0, 5.26, 49.87], [-5.63, 10.12, 48.77], [3.02, 5.27, 46.9], [-5.63, 10.13, 45.88], [-7.51, 8.24, 44.88], [-5.62, 10.14, 42.95], [-7.5, 8.26, 41.95], [2.99, 5.24, 40.95], [-7.49, 8.27, 39.02], [3.0, 5.26, 38.02], [-5.64, 10.12, 37.03], [3.01, 5.27, 35.09], [-5.63, 10.13, 34.1], [-7.55, 8.22, 33.08], [-5.7, 10.1, 31.16], [-7.61, 8.16, 30.12], [3.18, 5.19, 29.18], [-4.11, 4.9, 50.58], [-4.87, 7.51, 49.87], [-2.25, 6.75, 48.77], [-4.86, 7.52, 46.9], [-2.25, 6.76, 45.88], [-4.14, 4.87, 44.88], [-2.24, 6.77, 42.95], [-4.13, 4.88, 41.95], [-4.89, 7.49, 40.95], [-4.12, 4.89, 39.02], [-4.88, 7.51, 38.02], [-2.26, 6.74, 37.03], [-4.87, 7.52, 35.09], [-2.25, 6.76, 34.1], [-4.13, 4.87, 33.09], [-2.16, 6.75, 31.12], [-4.01, 4.87, 30.17], [-5.05, 7.32, 29.18], [0.39, 6.02, 50.58], [-6.0, 3.01, 49.87], [-3.38, 2.25, 48.77], [-5.98, 3.02, 46.9], [-3.38, 2.26, 45.88], [0.36, 5.99, 44.88], [-3.37, 2.27, 42.95], [0.37, 6.01, 41.95], [-0.39, 8.62, 40.95], [0.38, 6.02, 39.02], [-6.0, 3.01, 38.02], [-3.39, 2.24, 37.03], [-5.99, 3.02, 35.09], [-3.38, 2.26, 34.1], [0.38, 6.01, 33.08], [-3.28, 2.35, 31.34], [0.51, 6.13, 30.05], [-6.07, 3.18, 29.18]], "largest_force_eV_per_A": 0.069}, "notes_on_the_results": {"warnings": ["The slab of CsPbCl₃ carries a field, by which its levels are put 0.13 eV higher at the interface than in its middle. The values are less sure for that.", "Spin–orbit coupling may close or invert Mg₂Sn's gap, so its edges may be out by a few tenths of an eV.", "The gap is broken only by edges that were corrected afterwards, with no charge allowed to follow.", "The joined cell has rearranged, moving an atom of Pb in CsPbCl₃ by 1.6 Å and an atom of Mg in Mg₂Sn by 1.2 Å, and another search could end elsewhere.", "The crystals have begun to react or mix, and the values include that. These atoms have lost at least half of their shortest bonds to their own crystal, and are bonded to the other: 2 Cl of CsPbCl₃ (from Pb to Mg) and 1 Pb of CsPbCl₃ (from Cl to Mg).", "The comparison with measurements had no search of the whole zone, and took every spin–orbit shift from r²SCAN, so it doesn't test how the edges of CsPbCl₃ and Mg₂Sn are found here."], "why_null": "Values of other_endings that aren't known to be sound are left out."}, "run_times": ["structure search with the learned potential PET-MAD and D3 (150 atoms): 169 s on 16 vCPUs (AMD EPYC).", "r²SCAN+rVV10 potentials and edges of a bulk crystal in our DFT code, 2 runs (3 to 5 atoms): 4 to 5 s each on 16 vCPUs (AMD EPYC).", "HSE06 band edges of a bulk crystal in our DFT code, 2 runs (3 to 5 atoms): 6 to 9 s each on 16 vCPUs (AMD EPYC).", "r²SCAN+rVV10 relaxation of a slab in our DFT code, 5 runs (60 to 150 atoms): 53 to 1,108 s each on 16 vCPUs (Intel Xeon).", "r²SCAN+rVV10 single point of a slab in our DFT code, 5 runs (60 to 150 atoms): 37 to 365 s each on 16 vCPUs (Intel Xeon).", "HSE06 band edges of CsPbCl₃, at listed points and over the zone, in our DFT code (5 atoms): 10 s on 16 vCPUs (AMD EPYC).", "HSE06 band edges of CsPbCl₃ over the zone, without and with spin–orbit coupling, each started from r²SCAN, in our DFT code (5 atoms): 109 s on 16 vCPUs (Intel Xeon).", "HSE06 band edges of Mg₂Sn, at listed points and over the zone, in our DFT code (3 atoms): 11 s on 16 vCPUs (AMD EPYC).", "HSE06 band edges of Mg₂Sn over the zone, without and with spin–orbit coupling, each started from r²SCAN, in our DFT code (3 atoms): 63 s on 16 vCPUs (Intel Xeon)."]}